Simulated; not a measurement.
{"series": "Defects between the sites in α-Al2O3, at the charge 0", "what_changes": "the guest", "about": "These values are gathered from the members' own records, and the series may have further members that aren't given here. A pair of members is compared in the methods that have both. The methods disagree on it if two put it in opposite orders, each by more than any stated margin, and it's otherwise too close to tell if one is within that margin. Signs are counted likewise. A percentage is null where the mean size is within the margin. Agreement between methods doesn't show that they're right.", "quantities": [{"quantity": "the relaxation volume, in Å³", "methods_and_checks": ["Plane-wave PAW DFT, from supercells' stresses, with each method on its own lattice. Against measurements, and as a share of their mean size, HSE06 missed the volumes of 12 dopants in Si, Ge, GaAs and diamond by 20% on average, the pressure shifts of 16 levels in Si, Ge, GaAs and InP by 19%, and the traceless dipoles of 6 defects in Si and diamond by 26%, with every clear sign right. Most of those levels' shifts are largely the band's own. No other host was checked, and so no oxide or nitride."], "members": [{"member": "an interstitial C", "HSE06": 11.8, "DD-r²SCAN": 11.5, "r²SCAN": 11.9}, {"member": "an interstitial Mo", "HSE06": 17.9, "DD-r²SCAN": 17.4, "r²SCAN": 18.5}, {"member": "an interstitial N", "HSE06": 10.7, "DD-r²SCAN": 9.3, "r²SCAN": 10.8}, {"member": "an interstitial Ni", "HSE06": 12.0, "DD-r²SCAN": 11.3, "r²SCAN": 12.6}, {"member": "an interstitial O", "HSE06": 7.7, "DD-r²SCAN": 7.5, "r²SCAN": 7.7}, {"member": "an interstitial Pt", "HSE06": 24.7, "DD-r²SCAN": 23.8, "r²SCAN": 25.3}], "agreement": {"margin": 0.7, "all methods": {"on_each_member's_sign": {"agree": 6, "disagree": 0}, "on_each_pair's_order": {"agree": 14, "disagree": 0, "too_close_to_tell": 1}}, "DD-r²SCAN against HSE06": {"on_each_member's_sign": {"agree": 6, "disagree": 0}, "on_each_pair's_order": {"agree": 14, "disagree": 0, "too_close_to_tell": 1}, "mean_difference": -0.667, "mean_absolute_difference_as_percent_of_the_mean_size": 4.7, "mean_absolute_difference_in_changes_between_members_as_percent_of_their_mean_size": 7.5}, "r²SCAN against HSE06": {"on_each_member's_sign": {"agree": 6, "disagree": 0}, "on_each_pair's_order": {"agree": 14, "disagree": 0, "too_close_to_tell": 1}, "mean_difference": 0.333, "mean_absolute_difference_as_percent_of_the_mean_size": 2.4, "mean_absolute_difference_in_changes_between_members_as_percent_of_their_mean_size": 4.7}}}]}